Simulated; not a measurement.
{"formula": "Ca3Sb2", "space_group": "P-3m1", "property": "dielectric response", "method": {"name": "r²SCAN perturbation theory for the field, and r²SCAN+rVV10 finite displacements for the vibrations, at 0 K", "program": "dft", "known_error": "In our tests against measurements, in r²SCAN, electronic permittivities of main-group and closed-shell compounds were typically 4% too high (65 crystals), and static ones under 20 were 4% off (85, mostly measured at room temperature)."}, "notes": ["In our tests on crystals that have gaps under 1.5 eV and no Pb or Bi, the electronic permittivity was up to 40% off.", "The indices and the reflectance, at normal incidence, hold well below the gap and above the vibrations, and the polarisability is by Clausius and Mossotti's relation. A single permittivity is a mean over directions, and the single index and the reflectance follow from the mean electronic permittivity. The principal indices are listed lowest first, and the birefringence is their spread.", "Tensors have x along a and y in the plane of a and b, and a Born tensor is that of the atom at its site's listed position, with a row for each direction of the field. An element's sites are numbered in the structure's order.", "The listed frequencies are harmonic, at Γ and transverse, with each degenerate set given once. Stability away from Γ wasn't calculated.", "The values leave out spin–orbit coupling.", "The remaining notes are on the crystal's structure and ground state.", "Without spin–orbit coupling, a narrow gap in r²SCAN+rVV10 of a compound of Sb, Te, Hg or Tl can be too wide as well as too narrow."], "caution": "The crystal's structure or ground state is in some doubt; see the notes after the results.", "structure": {"cell": {"a": 5.123, "c": 7.342}, "sites": [["Ca", "1a", 0, 0, 0], ["Ca", "2d", "1/3", "2/3", 0.337], ["Sb", "2d", "1/3", "2/3", 0.7779]], "relaxed_in": "r²SCAN+rVV10", "starting_structure": "a guess, made by putting other elements into another crystal's structure, and relaxing or resizing it with learned potentials"}, "values": {"static_permittivity": 14.6, "electronic_permittivity": 7.85, "ionic_permittivity": 6.72, "refractive_index": 2.8, "principal_refractive_indices": [2.766, 2.766, 2.874], "birefringence": 0.109, "reflectance_below_the_gap": 0.225, "electronic_polarisability_Å3_per_formula_unit": 27.7, "static_permittivity_tensor": [[13.3, 0, 0], [0, 13.3, 0], [0, 0, 17.2]], "electronic_permittivity_tensor": [[7.65, 0, 0], [0, 7.65, 0], [0, 0, 8.26]], "born_charges_e": [{"site": "Ca1", "mean": 2.18, "tensor": [[2.58, 0, 0], [0, 2.58, 0], [0, 0, 1.39]]}, {"site": "Ca2", "mean": 1.96, "tensor": [[1.79, 0, 0], [0, 1.79, 0], [0, 0, 2.3]]}, {"site": "Sb", "mean": -3.05, "tensor": [[-3.07, 0, 0], [0, -3.07, 0], [0, 0, -3.0]]}], "infrared_active_frequencies_cm-1": [123, 136, 179, 192], "permittivity_that_each_adds": [2.95, 2.36, 0.02, 1.39], "other_optical_frequencies_cm-1": [79, 104, 156, 202], "highest_polar_longitudinal_frequency_cm-1": 224}, "ground_state": {"method": "r²SCAN+rVV10", "program": "dft", "energy_above_hull_meV_per_atom": 31, "magnetic_order": "none"}, "notes_on_the_results": {"notes": ["Of the 6.72 that the ions add to the mean permittivity, 2.95 comes from the vibration at 123 cm⁻¹ (kinetic energy 67% Ca and 33% Sb), 2.36 from that at 136 cm⁻¹ (90% Ca and 10% Sb) and 1.39 from that at 192 cm⁻¹ (77% Ca and 23% Sb). The polar vibrations' mean frequency, weighted by what each adds and taken over inverse squares, is 136 cm⁻¹.", "The lowest optical vibration's kinetic energy is 83% Sb and 17% Ca, and the highest one's 83% Ca and 17% Sb.", "The structure's symmetry forbids piezoelectricity.", "The remaining notes are on the crystal's structure and ground state.", "Another structure of this formula, one built by analogy with a form of Ca₂CdSb₂, in space group Pnma, lies 28 meV per atom below the crystal."]}, "run_times": {"this_property": ["r²SCAN+rVV10 finite-difference Γ-point phonons with their ground state (5 atoms, 108 k-points): 26 s on 16 vCPUs (Intel Xeon).", "r²SCAN DFPT permittivity and Born charges with their ground state (5 atoms, 108 k-points, 240-point k-mesh for the density and further k-points of its own for the field's response): 46 s on 4 vCPUs (Intel Xeon).", "Together these used 10 vCPU-minutes."]}}